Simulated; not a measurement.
{"series": "added Cl (4/3 for each (1×1) cell), on bare (10-10) faces of the class: nitride", "what_changes": "the material, and with it the slab's cell and thickness", "about": "These values are gathered from the members' own records, and the series may have further members that aren't given here. A pair of members is compared in the methods that have both. The methods disagree on it if two put it in opposite orders, each by more than any stated margin, and it's otherwise too close to tell if one is within that margin. Signs are counted likewise. A percentage is null where the mean size is within the margin. Agreement between methods doesn't show that they're right.", "quantities": [{"quantity": "the mean energy of 1/2 Cl₂(g) → Cl(surface), in eV", "methods_and_checks": ["r²SCAN+rVV10, on the lowest structures that a search on learned potentials and DFT's relaxations found. A mean or a change counts from the starting surface. RPBE, rev-vdW-DF2 and HSE06 are single points on the r²SCAN+rVV10 structures and lattice, and of those only rev-vdW-DF2 has dispersion. The cell keeps the untreated lattice, so a modified layer can be strained. Energies have no zero-point, thermal or spin–orbit terms, and none is a barrier. These values haven't been checked against measurements."], "members": [{"member": "bare AlN(10-10), at 8.6 per nm²", "note": "Back bonds broken in the cell: 7. Added atoms that lie beneath a neighbour: 0. Atoms other than H, N, O, S and halogens that lie over 1.2 Å from the starting places that they best match: 1 Al (up to 1.2 Å). New bonds among the surface's own atoms: 2 N–N and 3 Al–N. Formed, and still on the surface: 1 N₃.", "r²SCAN+rVV10": -1.98, "RPBE": -1.46, "rev-vdW-DF2": -1.81, "HSE06": -1.71}, {"member": "bare GaN(10-10), at 8.1 per nm²", "note": "Back bonds broken in the cell: 7. Added atoms that lie beneath a neighbour: 0. Atoms other than H, N, O, S and halogens that lie over 1.2 Å from the starting places that they best match: 2 Ga (up to 1.3 Å). New bonds among the surface's own atoms: 2 N–N and 3 Ga–N. Formed, and still on the surface: 1 N₃.", "r²SCAN+rVV10": -1.74, "RPBE": -1.22, "rev-vdW-DF2": -1.54, "HSE06": -1.48}], "agreement": {"margin": 0.03, "all methods": {"on_each_member's_sign": {"agree": 2, "disagree": 0}, "on_each_pair's_order": {"agree": 1, "disagree": 0}}, "RPBE against r²SCAN+rVV10": {"on_each_member's_sign": {"agree": 2, "disagree": 0}, "on_each_pair's_order": {"agree": 1, "disagree": 0}, "mean_difference": 0.52, "mean_absolute_difference_as_percent_of_the_mean_size": 28.0, "mean_absolute_difference_in_changes_between_members_as_percent_of_their_mean_size": 0.0}, "rev-vdW-DF2 against r²SCAN+rVV10": {"on_each_member's_sign": {"agree": 2, "disagree": 0}, "on_each_pair's_order": {"agree": 1, "disagree": 0}, "mean_difference": 0.185, "mean_absolute_difference_as_percent_of_the_mean_size": 9.9, "mean_absolute_difference_in_changes_between_members_as_percent_of_their_mean_size": 12.5}, "HSE06 against r²SCAN+rVV10": {"on_each_member's_sign": {"agree": 2, "disagree": 0}, "on_each_pair's_order": {"agree": 1, "disagree": 0}, "mean_difference": 0.265, "mean_absolute_difference_as_percent_of_the_mean_size": 14.2, "mean_absolute_difference_in_changes_between_members_as_percent_of_their_mean_size": 4.2}}}, {"quantity": "the rise of the vacuum level over the slab's inside, in eV", "methods_and_checks": ["r²SCAN+rVV10, on the lowest structures that a search on learned potentials and DFT's relaxations found. A mean or a change counts from the starting surface. RPBE, rev-vdW-DF2 and HSE06 are single points on the r²SCAN+rVV10 structures and lattice, and of those only rev-vdW-DF2 has dispersion. The cell keeps the untreated lattice, so a modified layer can be strained. Energies have no zero-point, thermal or spin–orbit terms, and none is a barrier. These values haven't been checked against measurements. A rebuilt layer's shift of levels depends on the structure that its search ended in, which all the methods share. In 76 such layers a second search moved it by a mean 22% (0.24 eV) in r²SCAN+rVV10, and by up to 2 eV, with a change of sign. It moved 78 plain overlayers' shifts by a mean 4%, and seven of those by 0.05 to 0.5 eV."], "members": [{"member": "bare AlN(10-10), at 8.6 per nm²", "r²SCAN+rVV10": 1.76, "RPBE": 1.74, "rev-vdW-DF2": 1.64, "HSE06": 1.87}, {"member": "bare GaN(10-10), at 8.1 per nm²", "r²SCAN+rVV10": 2.39, "RPBE": 2.39, "rev-vdW-DF2": 2.2, "HSE06": 2.57}], "agreement": {"margin": 0.03, "all methods": {"on_each_member's_sign": {"agree": 2, "disagree": 0}, "on_each_pair's_order": {"agree": 1, "disagree": 0}}, "RPBE against r²SCAN+rVV10": {"on_each_member's_sign": {"agree": 2, "disagree": 0}, "on_each_pair's_order": {"agree": 1, "disagree": 0}, "mean_difference": -0.01, "mean_absolute_difference_as_percent_of_the_mean_size": 0.5, "mean_absolute_difference_in_changes_between_members_as_percent_of_their_mean_size": 3.2}, "rev-vdW-DF2 against r²SCAN+rVV10": {"on_each_member's_sign": {"agree": 2, "disagree": 0}, "on_each_pair's_order": {"agree": 1, "disagree": 0}, "mean_difference": -0.155, "mean_absolute_difference_as_percent_of_the_mean_size": 7.5, "mean_absolute_difference_in_changes_between_members_as_percent_of_their_mean_size": 11.1}, "HSE06 against r²SCAN+rVV10": {"on_each_member's_sign": {"agree": 2, "disagree": 0}, "on_each_pair's_order": {"agree": 1, "disagree": 0}, "mean_difference": 0.145, "mean_absolute_difference_as_percent_of_the_mean_size": 7.0, "mean_absolute_difference_in_changes_between_members_as_percent_of_their_mean_size": 11.1}}}]}